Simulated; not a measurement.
{"material": "F-43m AlSb(110) on P4₂/mnm SnO₂(110)", "family": "junctions of semiconductors and insulators", "design": {"substrate": "SnO2", "film": "AlSb", "fit": 1}, "method": "One abrupt interface between two stoichiometric slabs in vacuum, at 0 K, with the film strained to the substrate. Each crystal was relaxed beforehand in r²SCAN+rVV10 in VASP. The learned potential PET-MAD ranked its faces and endings, and with D3 chose the arrangement, and but for a ferromagnet set the film's thinning and inner displacements and each slab's far face, which DFT holds as they are. r²SCAN+rVV10 in our DFT code (PAW, 480 eV, dipole correction) relaxed up to 6 Å on each side of the interface, and the same atoms of each slab alone, for up to three pairs of endings. The values are those of the pair with the highest work of separation less what its two cuts cost in the potential. Band edges are those of the unstrained bulk crystals in HSE06, plus any spin–orbit shift from r²SCAN in VASP, lined up by the atoms' potentials in each slab's middle, and followed to the interface along any field there.", "check_against_measurements": {"summary": "The valence offsets were compared with published measurements on 103 pairs, whatever face was measured, and the conduction offsets on 40, many of them derived from measured gaps. They were 0.91 and 0.93 eV off (root mean square). Half of the valence offsets were within 0.38 eV, but 19 missed by over 1 eV, and the worst by 3.9 eV. Sorted afterwards, those with a face that is said to be made neutral by a partly filled plane, or with a warning of a field, did no better than predicting no change, and those with a gap of over 6 eV were about 1.2 eV off. The work and the dipole are unchecked. About a fifth of the library was added after this comparison: most of its magnets, ordered alloys and semimetals, every crystal of over 24 atoms, and those with Pr, Nd or a noble gas.", "properties": {"valence offset": {"bar": "missed, with a mean error in a change of 0.92 eV, against a bar of 0.35 and 1.76 for predicting no change", "least_change_taken_as_resolved": "0.95 eV"}, "conduction offset": {"bar": "missed, with a mean error in a change of 0.70 eV, against a bar of 0.35 and 1.42 for predicting no change", "least_change_taken_as_resolved": "0.95 eV"}}}, "known_limit": "Our DFT code often warns that a k-mesh, which is shifted off Γ, lacks the crystal's symmetry. For 107 bulk crystals with that warning, the HSE06 gaps were within 0.1 eV of VASP's. Its effect on the slabs is untested.", "warnings": ["Nothing tests whether the two crystals would react, or whether this interface could be grown. Other faces, endings or oxygen contents can give very different values."], "caution": "Some of these results are doubtful; see the notes after them.", "substrate": {"formula": "SnO2", "space_group": "P4_2/mnm", "lattice_lengths_A": [4.752, 4.752, 3.205], "face": "(110)", "cells_in_the_ending": 1, "outer_planes_before_relaxing": "O, Sn₂O₂ at 1.3 Å, O at 2.6 Å", "hse06_gap_eV": 2.85, "spin_orbit_coupling_included": true, "bare_ionisation_energy_eV": 9.12, "bare_electron_affinity_eV": 6.27}, "film": {"formula": "AlSb", "space_group": "F-43m", "lattice_lengths_A": [6.165, 6.165, 6.165], "face": "(110)", "cells_in_the_ending": 1, "outer_planes_before_relaxing": "AlSb, AlSb at 2.2 Å", "hse06_gap_eV": 1.55, "spin_orbit_coupling_included": true, "bare_ionisation_energy_eV": 5.22, "bare_electron_affinity_eV": 3.67}, "fit": "3 cells of AlSb(110) on 4 of SnO₂(110), with [001] along [001], in 86.1 Å² and 210 atoms; the film is strained by +4.0% and +2.8% in the plane and −2.0% along its normal", "values": {"valence_offset_eV": 2.42, "conduction_offset_eV": 1.12, "work_of_separation_J_per_m2": 1.27, "shortest_distance_across_A": 1.78, "interface_dipole_eV": -1.47, "alignment": "staggered (type II), with the lower conduction edge in SnO₂ and the higher valence edge in AlSb"}, "standard_errors": {}, "definitions": {"valence_offset_eV": "The film's valence edge less the substrate's.", "conduction_offset_eV": "The film's conduction edge less the substrate's.", "work_of_separation_J_per_m2": "The energy to part the interface into two relaxed slabs, with the film still strained.", "shortest_distance_across_A": "The shortest distance between an atom of the substrate and one of the film.", "interface_dipole_eV": "How far joining raises the film's levels against the substrate's, from where a common vacuum level puts them."}, "search": ["the learned potential PET-MAD, with D3's dispersion, relaxed 32 placings, and has a work of separation of 1.34 J/m² for this one", "SnO₂ ends, before relaxing and in one cell of its face, in O, Sn₂O₂ at 1.3 Å, O at 2.6 Å", "AlSb ends, before relaxing and in one cell of its face, in AlSb, AlSb at 2.2 Å"], "other_endings": [], "bonding": "shortest distance across 1.78 Å (Al–O, the film's atom first); contacts within 1.17 times their covalent radii and 0.7 Å of both atoms' shortest: Al–O 2.3 per nm² at 1.78 Å, Sb–O 2.3 per nm² at 2.13 Å, Al–Sn 1.2 per nm² at 2.71 Å, Sb–Sn 1.2 per nm² at 2.91 Å", "structure": {"cell_A": [[6.41, 0.0, 0.0], [0.0, 13.441, 0.0], [0.0, 0.0, 56.0]], "symbols": "O Sn Sn O O O O Sn Sn O O O O Sn Sn O O O O Sn Sn O O O O Sn Sn O O O O Sn Sn O O O O Sn Sn O O O O Sn Sn O O O O Sn Sn O O O O Sn Sn O O O O Sn Sn O O O O Sn Sn O O O O Sn Sn O O O O Sn Sn O O O O Sn Sn O O O O Sn Sn O O O O Sn Sn O O O O Sn Sn O O O O Sn Sn O O O O Sn Sn O O O O Sn Sn O O O O Sn Sn O O O O Sn Sn O O O O Sn Sn O O O Al Sb Al Sb Al Sb Al Sb Al Sb Al Sb Al Sb Al Sb Al Sb Al Sb Al Sb Al Sb Al Sb Al Sb Al Sb Al Sb Al Sb Al Sb Al Sb Al Sb Al Sb Al Sb Al Sb Al Sb Al Sb Al Sb Al Sb Al Sb Al Sb Al Sb Al Sb Al Sb Al Sb", "substrate_atoms": 144, "positions_from_the_learned_potential_A": [[6.41, 6.72, 6.8], [6.41, 3.36, 8.24], [1.6, 6.72, 7.97], [1.6, 2.11, 7.98], [1.6, 4.6, 7.97], [0.0, 6.72, 9.42], [6.41, 3.36, 10.23], [6.41, 13.44, 11.46], [1.6, 3.36, 11.55], [1.6, 5.4, 11.51], [1.6, 1.31, 11.51], [0.0, 3.36, 12.81], [0.0, 0.0, 13.56], [0.0, 3.36, 14.86], [1.6, 0.0, 14.86], [1.6, 2.05, 14.86], [1.6, 4.67, 14.86], [0.0, 0.0, 16.17], [0.0, 3.36, 16.92], [0.0, 0.0, 18.22], [1.6, 3.36, 18.22], [1.6, 5.41, 18.22], [1.6, 1.31, 18.22], [0.0, 3.36, 19.53], [0.0, 0.0, 20.28], [6.4, 3.36, 21.56], [1.58, 0.0, 21.58], [1.6, 2.07, 21.66], [1.6, 4.66, 21.65], [6.39, 13.44, 22.98], [6.34, 3.33, 23.66], [0.04, 0.01, 25.12], [1.61, 3.36, 24.8], [1.52, 5.41, 24.83], [1.71, 1.33, 24.86], [0.09, 3.53, 26.3], [6.41, 0.0, 6.8], [6.41, 10.08, 8.24], [1.6, 13.44, 7.97], [1.6, 8.83, 7.98], [1.6, 11.32, 7.97], [0.0, 13.44, 9.42], [6.41, 10.08, 10.23], [6.41, 6.72, 11.46], [1.6, 10.08, 11.55], [1.6, 12.12, 11.51], [1.6, 8.03, 11.51], [0.0, 10.08, 12.81], [0.0, 6.72, 13.56], [0.0, 10.08, 14.86], [1.6, 6.72, 14.86], [1.6, 8.77, 14.86], [1.6, 11.39, 14.86], [0.0, 6.72, 16.17], [0.0, 10.08, 16.92], [0.0, 6.72, 18.22], [1.6, 10.08, 18.22], [1.6, 12.13, 18.22], [1.6, 8.03, 18.22], [0.0, 10.08, 19.53], [0.0, 6.72, 20.28], [6.4, 10.08, 21.56], [1.62, 6.72, 21.56], [1.6, 8.78, 21.65], [1.6, 11.38, 21.66], [6.37, 6.72, 22.81], [6.34, 10.13, 23.66], [6.38, 6.73, 24.77], [1.61, 10.09, 24.81], [1.71, 12.12, 24.87], [1.52, 8.04, 24.83], [0.09, 9.92, 26.3], [3.2, 6.72, 6.8], [3.2, 3.36, 8.24], [4.81, 6.72, 7.97], [4.81, 2.11, 7.98], [4.81, 4.6, 7.97], [3.21, 6.72, 9.42], [3.2, 3.36, 10.23], [3.2, 13.44, 11.46], [4.81, 3.36, 11.55], [4.81, 5.4, 11.51], [4.81, 1.31, 11.51], [3.2, 3.36, 12.81], [3.2, 0.0, 13.56], [3.2, 3.36, 14.86], [4.81, 0.0, 14.86], [4.81, 2.05, 14.86], [4.81, 4.67, 14.86], [3.2, 0.0, 16.17], [3.2, 3.36, 16.92], [3.2, 0.0, 18.22], [4.81, 3.36, 18.22], [4.81, 5.41, 18.22], [4.81, 1.31, 18.22], [3.2, 3.36, 19.53], [3.2, 0.0, 20.28], [3.21, 3.36, 21.56], [4.83, 0.0, 21.54], [4.81, 2.06, 21.6], [4.81, 4.67, 21.59], [3.24, 13.44, 22.81], [3.28, 3.44, 23.65], [3.24, 0.01, 24.77], [4.81, 3.37, 25.03], [4.83, 5.44, 25.14], [4.76, 1.32, 25.11], [3.11, 3.3, 26.29], [3.2, 0.0, 6.8], [3.2, 10.08, 8.24], [4.81, 13.44, 7.97], [4.81, 8.83, 7.98], [4.81, 11.32, 7.97], [3.21, 13.44, 9.42], [3.2, 10.08, 10.23], [3.2, 6.72, 11.46], [4.81, 10.08, 11.55], [4.81, 12.12, 11.51], [4.81, 8.03, 11.51], [3.2, 10.08, 12.81], [3.2, 6.72, 13.56], [3.2, 10.08, 14.86], [4.81, 6.72, 14.86], [4.81, 8.77, 14.86], [4.81, 11.39, 14.86], [3.2, 6.72, 16.17], [3.2, 10.08, 16.92], [3.2, 6.72, 18.22], [4.81, 10.08, 18.22], [4.81, 12.13, 18.22], [4.81, 8.03, 18.22], [3.2, 10.08, 19.53], [3.2, 6.72, 20.28], [3.21, 10.08, 21.56], [4.79, 6.72, 21.53], [4.81, 8.77, 21.59], [4.81, 11.39, 21.59], [3.23, 6.72, 22.94], [3.28, 10.01, 23.65], [3.16, 6.73, 25.02], [4.81, 10.08, 25.03], [4.76, 12.14, 25.11], [4.83, 8.02, 25.12], [3.12, 10.16, 26.29], [1.27, 0.01, 48.44], [2.52, 2.25, 49.2], [4.0, 2.24, 46.96], [5.55, 0.0, 46.88], [0.84, 13.44, 44.76], [2.41, 2.24, 44.77], [4.03, 2.23, 42.63], [5.59, 13.43, 42.63], [0.83, 13.43, 40.49], [2.39, 2.23, 40.49], [4.03, 2.23, 38.36], [5.59, 13.43, 38.36], [0.83, 13.43, 36.22], [2.39, 2.23, 36.22], [4.03, 2.23, 34.09], [5.59, 13.43, 34.09], [0.87, 13.43, 32.0], [2.38, 2.24, 31.94], [4.23, 2.24, 29.97], [5.74, 13.44, 29.84], [0.94, 0.01, 27.67], [2.45, 2.33, 28.05], [1.27, 4.49, 48.44], [2.52, 6.73, 49.2], [4.0, 6.72, 46.96], [5.55, 4.48, 46.88], [0.84, 4.48, 44.76], [2.41, 6.72, 44.77], [4.03, 6.71, 42.63], [5.59, 4.47, 42.63], [0.83, 4.47, 40.49], [2.39, 6.71, 40.49], [4.03, 6.71, 38.36], [5.59, 4.47, 38.36], [0.83, 4.47, 36.22], [2.39, 6.71, 36.22], [4.03, 6.71, 34.09], [5.59, 4.47, 34.09], [0.81, 4.49, 31.95], [2.35, 6.72, 31.99], [3.84, 6.72, 29.8], [5.5, 4.57, 29.87], [0.69, 4.32, 27.81], [2.13, 6.73, 27.73], [1.27, 8.97, 48.44], [2.52, 11.21, 49.2], [4.0, 11.2, 46.96], [5.55, 8.96, 46.88], [0.84, 8.96, 44.76], [2.41, 11.2, 44.77], [4.03, 11.19, 42.63], [5.59, 8.95, 42.63], [0.83, 8.95, 40.49], [2.39, 11.19, 40.49], [4.03, 11.19, 38.36], [5.59, 8.95, 38.36], [0.83, 8.95, 36.22], [2.39, 11.19, 36.22], [4.03, 11.19, 34.09], [5.59, 8.95, 34.09], [0.81, 8.94, 31.95], [2.38, 11.19, 31.94], [4.23, 11.2, 29.97], [5.5, 8.88, 29.87], [0.69, 9.14, 27.81], [2.45, 11.14, 28.05]], "relaxed_positions_A": [[6.41, 6.72, 6.8], [6.41, 3.36, 8.24], [1.6, 6.72, 7.97], [1.6, 2.11, 7.98], [1.6, 4.6, 7.97], [0.0, 6.72, 9.42], [6.41, 3.36, 10.23], [6.41, 13.44, 11.46], [1.6, 3.36, 11.55], [1.6, 5.4, 11.51], [1.6, 1.31, 11.51], [0.0, 3.36, 12.81], [0.0, 0.0, 13.56], [0.0, 3.36, 14.86], [1.6, 0.0, 14.86], [1.6, 2.05, 14.86], [1.6, 4.67, 14.86], [0.0, 0.0, 16.17], [0.0, 3.36, 16.92], [0.0, 0.0, 18.22], [1.6, 3.36, 18.22], [1.6, 5.41, 18.22], [1.6, 1.31, 18.22], [0.0, 3.36, 19.53], [0.0, 0.0, 20.28], [6.4, 3.36, 21.57], [1.59, 0.0, 21.61], [1.6, 2.06, 21.64], [1.6, 4.67, 21.62], [6.39, 13.44, 22.95], [6.34, 3.38, 23.65], [0.02, 0.0, 25.08], [1.61, 3.37, 24.8], [1.55, 5.41, 24.85], [1.64, 1.35, 24.81], [0.09, 3.55, 26.31], [6.41, 0.0, 6.8], [6.41, 10.08, 8.24], [1.6, 13.44, 7.97], [1.6, 8.83, 7.98], [1.6, 11.32, 7.97], [0.0, 13.44, 9.42], [6.41, 10.08, 10.23], [6.41, 6.72, 11.46], [1.6, 10.08, 11.55], [1.6, 12.12, 11.51], [1.6, 8.03, 11.51], [0.0, 10.08, 12.81], [0.0, 6.72, 13.56], [0.0, 10.08, 14.86], [1.6, 6.72, 14.86], [1.6, 8.77, 14.86], [1.6, 11.39, 14.86], [0.0, 6.72, 16.17], [0.0, 10.08, 16.92], [0.0, 6.72, 18.22], [1.6, 10.08, 18.22], [1.6, 12.13, 18.22], [1.6, 8.03, 18.22], [0.0, 10.08, 19.53], [0.0, 6.72, 20.28], [6.4, 10.08, 21.57], [1.62, 6.72, 21.58], [1.6, 8.77, 21.62], [1.6, 11.38, 21.64], [6.37, 6.72, 22.83], [6.34, 10.06, 23.64], [6.38, 6.72, 24.8], [1.61, 10.08, 24.8], [1.64, 12.09, 24.81], [1.55, 8.03, 24.85], [0.09, 9.89, 26.31], [3.2, 6.72, 6.8], [3.2, 3.36, 8.24], [4.81, 6.72, 7.97], [4.81, 2.11, 7.98], [4.81, 4.6, 7.97], [3.21, 6.72, 9.42], [3.2, 3.36, 10.23], [3.2, 13.44, 11.46], [4.81, 3.36, 11.55], [4.81, 5.4, 11.51], [4.81, 1.31, 11.51], [3.2, 3.36, 12.81], [3.2, 0.0, 13.56], [3.2, 3.36, 14.86], [4.81, 0.0, 14.86], [4.81, 2.05, 14.86], [4.81, 4.67, 14.86], [3.2, 0.0, 16.17], [3.2, 3.36, 16.92], [3.2, 0.0, 18.22], [4.81, 3.36, 18.22], [4.81, 5.41, 18.22], [4.81, 1.31, 18.22], [3.2, 3.36, 19.53], [3.2, 0.0, 20.28], [3.21, 3.36, 21.57], [4.82, 0.0, 21.58], [4.81, 2.06, 21.58], [4.81, 4.67, 21.56], [3.24, 13.44, 22.88], [3.27, 3.45, 23.63], [3.22, 0.0, 24.89], [4.81, 3.37, 25.03], [4.81, 5.43, 25.14], [4.8, 1.34, 25.07], [3.12, 3.29, 26.28], [3.2, 0.0, 6.8], [3.2, 10.08, 8.24], [4.81, 13.44, 7.97], [4.81, 8.83, 7.98], [4.81, 11.32, 7.97], [3.21, 13.44, 9.42], [3.2, 10.08, 10.23], [3.2, 6.72, 11.46], [4.81, 10.08, 11.55], [4.81, 12.12, 11.51], [4.81, 8.03, 11.51], [3.2, 10.08, 12.81], [3.2, 6.72, 13.56], [3.2, 10.08, 14.86], [4.81, 6.72, 14.86], [4.81, 8.77, 14.86], [4.81, 11.39, 14.86], [3.2, 6.72, 16.17], [3.2, 10.08, 16.92], [3.2, 6.72, 18.22], [4.81, 10.08, 18.22], [4.81, 12.13, 18.22], [4.81, 8.03, 18.22], [3.2, 10.08, 19.53], [3.2, 6.72, 20.28], [3.21, 10.08, 21.57], [4.79, 6.72, 21.54], [4.81, 8.77, 21.56], [4.81, 11.38, 21.58], [3.23, 6.72, 22.93], [3.27, 10.0, 23.63], [3.17, 6.72, 25.02], [4.81, 10.08, 25.03], [4.8, 12.11, 25.07], [4.81, 8.02, 25.14], [3.12, 10.15, 26.28], [1.29, 0.02, 48.49], [2.54, 2.26, 49.25], [4.02, 2.26, 47.01], [5.57, 0.02, 46.93], [0.86, 13.45, 44.81], [2.42, 2.25, 44.82], [4.05, 2.24, 42.68], [5.61, 13.44, 42.68], [0.85, 13.44, 40.54], [2.41, 2.24, 40.54], [4.05, 2.24, 38.41], [5.61, 13.44, 38.41], [0.85, 13.44, 36.27], [2.41, 2.24, 36.27], [4.05, 2.24, 34.14], [5.61, 13.44, 34.14], [0.88, 13.44, 32.03], [2.4, 2.25, 32.0], [4.22, 2.22, 30.0], [5.75, 13.44, 29.86], [0.95, 0.0, 27.63], [2.46, 2.26, 28.03], [1.29, 4.5, 48.49], [2.54, 6.74, 49.25], [4.02, 6.74, 47.01], [5.57, 4.5, 46.93], [0.86, 4.49, 44.81], [2.42, 6.73, 44.82], [4.05, 6.72, 42.68], [5.61, 4.48, 42.68], [0.85, 4.48, 40.54], [2.41, 6.72, 40.54], [4.05, 6.72, 38.41], [5.61, 4.48, 38.41], [0.85, 4.48, 36.27], [2.41, 6.72, 36.27], [4.05, 6.72, 34.14], [5.61, 4.48, 34.14], [0.83, 4.5, 31.99], [2.38, 6.72, 32.03], [3.89, 6.72, 29.83], [5.53, 4.54, 29.9], [0.72, 4.3, 27.8], [2.16, 6.72, 27.75], [1.29, 8.98, 48.49], [2.54, 11.22, 49.25], [4.02, 11.22, 47.01], [5.57, 8.98, 46.93], [0.86, 8.97, 44.81], [2.42, 11.21, 44.82], [4.05, 11.2, 42.68], [5.61, 8.96, 42.68], [0.85, 8.96, 40.54], [2.41, 11.2, 40.54], [4.05, 11.2, 38.41], [5.61, 8.96, 38.41], [0.85, 8.96, 36.27], [2.41, 11.2, 36.27], [4.05, 11.2, 34.14], [5.61, 8.96, 34.14], [0.83, 8.94, 31.99], [2.4, 11.19, 32.0], [4.22, 11.23, 30.0], [5.53, 8.9, 29.9], [0.72, 9.15, 27.8], [2.46, 11.18, 28.03]], "largest_force_eV_per_A": 0.074}, "notes_on_the_results": {"warnings": ["The slab of SnO₂ carries a field, by which its levels are put 0.30 eV lower at the interface than in its middle. The values are less sure for that.", "The joined cell has next to no gap in r²SCAN, so the offsets depend on how the states there are filled."]}, "run_times": ["structure search with the learned potential PET-MAD and D3 (210 atoms): 451 s on 16 vCPUs (AMD EPYC).", "r²SCAN+rVV10 potentials and edges of a bulk crystal in our DFT code, 2 runs (2 to 6 atoms): 6 to 8 s each on 16 vCPUs (AMD EPYC, Intel Xeon).", "HSE06 band edges of a bulk crystal in our DFT code, 2 runs (2 to 6 atoms): 5 to 15 s each on 16 vCPUs (AMD EPYC).", "r²SCAN+rVV10 relaxation of a slab in our DFT code, 3 runs (66 to 210 atoms): 34 to 3,920 s each on 16 vCPUs (AMD EPYC, Intel Xeon).", "r²SCAN+rVV10 single point of a slab in our DFT code, 3 runs (66 to 210 atoms): 35 to 307 s each on 16 vCPUs (AMD EPYC)."]}